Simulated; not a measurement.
{"formula": "CsRa2Nb3O10", "space_group": "P4/mmm", "property": "band gap", "method": {"name": "HSE06, without phonons or spin–orbit coupling, but for the values that name the coupling", "program": "dft", "known_error": "In our tests on 25 oxides of early transition metals to which it gave 2 to 4 eV, HSE06 missed the measured gap, mostly an edge of absorption, by 0.4 eV on average, and was usually too wide."}, "notes": ["The change that spin–orbit coupling makes to the gap is from HSE06 made self-consistent with it.", "The remaining notes are on the crystal's structure and ground state.", "Nearly all the compounds of Ra from which the hull is built are copies of like elements' compounds, so a missing competing phase is likelier than usual."], "structure": {"cell": {"a": 3.983, "c": 16.223}, "sites": [["Cs", "1a", 0, 0, 0], ["Ra", "2g", 0, 0, 0.3557], ["Nb", "1d", 0.5, 0.5, 0.5], ["Nb", "2h", 0.5, 0.5, 0.2032], ["O", "2e", 0, 0.5, 0.5], ["O", "2h", 0.5, 0.5, 0.0955], ["O", "2h", 0.5, 0.5, 0.3785], ["O", "4i", 0, 0.5, 0.2281]], "relaxed_in": "r²SCAN", "starting_structure": "a guess, made by putting other elements into another crystal's structure, with its cell estimated from like compounds, by learned potentials and a fit to DFT's volumes"}, "values": {"band_gap_eV": 2.87, "gap_type": "indirect", "valence_top_at": "A", "conduction_bottom_at": "Z", "least_direct_gap_eV": 3.21, "least_direct_gap_at": "Γ", "band_gap_with_spin_orbit_eV": 2.73, "least_direct_gap_with_spin_orbit_eV": 2.99}, "ground_state": {"method": "r²SCAN", "program": "dft", "energy_above_hull_meV_per_atom": 9, "band_gap_eV": 1.96, "band_gap_with_spin_orbit_eV": 1.85, "magnetic_order": "none"}, "run_times": {"this_property": ["HSE06 single point with band energies (16 atoms, 36 k-points, bands at 4 k-points): 17 s on 32 vCPUs (Intel Xeon).", "HSE06 single point with band energies (16 atoms, 25 k-points, bands at 2 k-points): 14 s on 16 vCPUs (Intel Xeon).", "HSE06+SOC single point with band energies (16 atoms, 25 k-points, bands at 2 k-points): 7.0 min on 32 vCPUs (Intel Xeon).", "Together these used 4.0 vCPU-hours."]}}